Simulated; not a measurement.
{"series": "Competing phases: perovskite SrTiO₃ with n times 1 Pb for Sr, with its cations in a quasi-random order, stress-free", "what_changes": "the share", "about": "These values are gathered from the members' own records, and the series may have further members that aren't given here. A pair of members is compared in the methods that have both. The methods disagree on it if two put it in opposite orders, each by more than any stated margin, and it's otherwise too close to tell if one is within that margin. Signs are counted likewise. A percentage is null where the mean size is within the margin. Agreement between methods doesn't show that they're right.", "quantities": [{"quantity": "its energy over the compounds into which it could split, in meV per formula unit", "methods_and_checks": ["DFT in VASP at 0 K, in small ordered cells, from structures that the learned potential PET-MAD proposed. Each functional has its own relaxations, but for HSE06, which is on the r²SCAN+rVV10 structures. For such cells it has no check against measurements. A doped cell is one arrangement in one shape of cell, either of which can decide the sign of a change."], "members": [{"member": "n = 1 in 8 formula units, Sr₇PbTi₈O₂₄", "r²SCAN+rVV10": 9.4, "PBEsol": 7.2, "LDA": 7.1, "HSE06": 17.8}, {"member": "n = 2 in 8 formula units, Sr₆Pb₂Ti₈O₂₄", "note": "As the cell repeats, its added Pb atoms form endless rows of sites under 4 Å apart.", "r²SCAN+rVV10": 17.5, "PBEsol": 14.0, "LDA": 12.0, "HSE06": 31.5}, {"member": "n = 4 in 8 formula units, Sr₄Pb₄Ti₈O₂₄", "note": "As the cell repeats, its added Pb atoms form an endless network of sites under 4 Å apart.", "r²SCAN+rVV10": 18.8, "PBEsol": 16.3, "LDA": 15.3, "HSE06": 33.9}, {"member": "n = 6 in 8 formula units, Sr₂Pb₆Ti₈O₂₄", "note": "As the cell repeats, its remaining Sr atoms form endless rows of sites under 4 Å apart.", "r²SCAN+rVV10": 17.7, "PBEsol": 15.6, "LDA": 13.3, "HSE06": 31.7}], "agreement": {"margin": 1.5, "all methods": {"on_each_member's_sign": {"agree": 4, "disagree": 0}, "on_each_pair's_order": {"agree": 3, "disagree": 0, "too_close_to_tell": 3}}, "PBEsol against r²SCAN+rVV10": {"on_each_member's_sign": {"agree": 4, "disagree": 0}, "on_each_pair's_order": {"agree": 3, "disagree": 0, "too_close_to_tell": 3}, "mean_difference": -2.58, "mean_absolute_difference_as_percent_of_the_mean_size": 16.2, "mean_absolute_difference_in_changes_between_members_as_percent_of_their_mean_size": 15.8}, "LDA against r²SCAN+rVV10": {"on_each_member's_sign": {"agree": 4, "disagree": 0}, "on_each_pair's_order": {"agree": 3, "disagree": 0, "too_close_to_tell": 3}, "mean_difference": -3.92, "mean_absolute_difference_as_percent_of_the_mean_size": 24.8, "mean_absolute_difference_in_changes_between_members_as_percent_of_their_mean_size": 37.0}, "HSE06 against r²SCAN+rVV10": {"on_each_member's_sign": {"agree": 4, "disagree": 0}, "on_each_pair's_order": {"agree": 3, "disagree": 0, "too_close_to_tell": 3}, "mean_difference": 12.9, "mean_absolute_difference_as_percent_of_the_mean_size": 81.2, "mean_absolute_difference_in_changes_between_members_as_percent_of_their_mean_size": 70.8}}}]}